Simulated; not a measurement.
{"formula": "Fr2RbScI6", "space_group": "Fm-3m", "property": "effective masses", "method": {"name": "r²SCAN+rVV10 without spin–orbit coupling or phonons, as the bare bands' conductivity masses, averaged over each edge's carriers at 300 K", "program": "The DFT code and BoltzTraP2 26.3.1", "known_error": "In our tests against HSE06 with spin–orbit coupling, r²SCAN's mean masses were 8% off for the electrons of 12 semiconductors and 13% off for the holes of nine, which were mostly too light."}, "notes": ["The distance to the next band is the least at one k-point, among the states within 0.1 eV of the edge.", "Spin–orbit coupling on its heavy atoms can change the masses markedly.", "Spin–orbit coupling splits a degenerate valence top, and in our tests on nine cubic crystals made the holes' density-of-states mass 1.8 times lighter.", "The remaining notes are on the crystal's structure and ground state.", "Nearly all the compounds of Fr from which the hull is built are copies of like elements' compounds, so a missing competing phase is likelier than usual.", "The gap of a halide in r²SCAN+rVV10 is typically 25 to 35% too narrow, by our tests.", "With spin–orbit coupling a gap in r²SCAN+rVV10 is usually too narrow, so it needn't be nearer the real one than the gap without."], "values": {"electron_mass_mₑ": 2.6, "electron_density_of_states_mass_mₑ": 6.5, "effective_density_of_conduction_states_at_300_K_per_cm3": 4.2e+20, "conduction_bottom_at": "X", "distance_to_the_next_conduction_band_eV": 0.0, "hole_mass_mₑ": 1.7, "hole_density_of_states_mass_mₑ": 6.5, "effective_density_of_valence_states_at_300_K_per_cm3": 4.1e+20, "valence_top_at": "Γ", "distance_to_the_next_valence_band_eV": 0.0}, "structure": {"cell": {"a": 12.487}, "sites": [["Fr", "8c", 0.25, 0.25, 0.25], ["Rb", "4a", 0, 0, 0], ["Sc", "4b", 0.5, 0.5, 0.5], ["I", "24e", 0.2705, 0, 0]], "relaxed_in": "r²SCAN+rVV10", "starting_structure": "a guess, made by putting other elements into another crystal's structure, with its cell estimated from like compounds, by learned potentials and a fit to DFT's volumes"}, "ground_state": {"method": "r²SCAN+rVV10", "program": "dft", "energy_above_hull_meV_per_atom": 50, "magnetic_order": "none"}, "notes_on_the_results": {"notes": ["Three bands meet at the valence top, to within 5 meV."]}, "run_times": {"this_property": ["r²SCAN+rVV10 single point with band energies, 2 runs (10 atoms, 3×3×3 k-mesh): 23 s (bands at 10 k-points) and 25 s (bands at 2 k-points) on 4 vCPUs (Intel Xeon).", "r²SCAN+rVV10 single point with band energies, 5 runs (10 atoms, 3×3×3 k-mesh): from 8 s (bands at 37 k-points) to 96 s (bands at 320 k-points) on 16 vCPUs, summing to 3.6 min.", "BoltzTraP2, band interpolation and Boltzmann transport (10 atoms, 9 bands, 210 irreducible k-points): 5 s on 4 vCPUs (AMD EPYC).", "Together these used 62 vCPU-minutes."]}}